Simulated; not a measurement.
{"material": "Pmmn Cu₃Ge(100) on Fm-3m K₂Se(111)", "family": "metals on semiconductors and insulators", "design": {"substrate": "K2Se", "film": "Cu3Ge", "fit": 1}, "method": "One abrupt interface between two stoichiometric slabs in vacuum, at 0 K, with the film strained to the substrate. Indices are on the axes of each space group's standard setting. Each crystal was relaxed beforehand in r²SCAN+rVV10 in VASP. The learned potential PET-MAD ranked its faces and endings, and with D3 chose the arrangement, and but for magnetic metals and some other magnets set the film's thinning and inner displacements and each slab's far face, which DFT holds as they are. r²SCAN+rVV10 in our DFT code (PAW, 480 eV, dipole correction) relaxed up to 6 Å on each side of the interface, and the same atoms of each slab alone, for up to three pairs of endings. The values are those of the pair with the highest work of separation less the cost of its two cuts, which is the potential's less what the bare slabs gain in DFT. Band edges are those of the unstrained bulk crystals in HSE06, plus any spin–orbit shift from r²SCAN in VASP, lined up by the atoms' potentials in each slab's middle, and followed to the interface along any field there.", "check_against_measurements": {"summary": "The barriers were compared with published measurements on 249 pairs, whatever face was measured and with a pair's two barriers related by its measured gap, and were 0.45 eV off for electrons and 0.53 for holes (root mean square), with the largest misses on wide gaps. Their differences between two substrates under one metal beat predicting none, though for electrons only narrowly without the gaps of over 5 eV, but those between two metals on one substrate didn't: they were 0.44 eV off against 0.38, though 70% of those measured at 0.2 eV or more had the right sign. The works were compared with those of 62 pairs, mostly from liquid drops on ceramics or glass and then raised by 28% (the median by which the solid metals' calculated surface energies exceed their liquids' measured surface tensions), and were 0.76 J/m² too high on average, most of all on nitrides, SiC and diamond, and their differences were worse than predicting none (1.04 against 0.54 J/m²). The dipole is unchecked. Where two metals' barriers were calculated to differ by 0.65 eV or more, the measured difference was typically a third of that, so a ranking of metals is the calculation's, and may not hold in real contacts. The 25 electron barriers that were calculated at 0.6 eV or less, with 1.5 eV or more for holes, were 0.5 eV too low on average. About a fifth of the library was added after this comparison: most of its magnets, ordered alloys and semimetals, every crystal of over 24 atoms, and those with Pr, Nd or a noble gas. Eleven electron barriers with those metals, seven of them Cr's, were then 0.77 eV off, or 0.43 without Cr on BN, which was 2.2 eV too low. Three more were stopped unfinished.", "properties": {"electron barrier": {"bar": "missed, with an error in a change of substrate of 0.63 eV, against a bar of 0.40 and 1.31 for predicting no change", "least_change_taken_as_resolved": "0.65 eV"}, "hole barrier": {"bar": "missed, with an error in a change of substrate of 0.80 eV, against a bar of 0.40 and 1.71 for predicting no change", "least_change_taken_as_resolved": "0.8 eV"}}, "failed": {"a barrier's change between two metals on one substrate": "an error of 0.44 eV, against a bar of 0.40 and 0.38 for predicting no change", "work of separation": "an error in a change of 1.04 J/m², against a bar of 0.45 and 0.54 for predicting no change"}}, "known_limit": "Against measurements of liquid metals on crystals with a gap, this method's works of separation did worse than predicting no change. They are those of ideal, clean faces, and can be many times the measured ones, above all on diamond, SiC and nitrides. Our DFT code often warns that a k-mesh, which is shifted off Γ, lacks the crystal's symmetry. For 107 bulk crystals with that warning, the HSE06 gaps were within 0.1 eV of VASP's. Its effect on the slabs is untested.", "warnings": ["Nothing tests how far the two crystals would react in time, or whether this interface could be grown. Other faces, endings or oxygen contents can give very different values."], "substrate": {"formula": "K2Se", "space_group": "Fm-3m", "lattice_lengths_A": [7.636, 7.636, 7.636], "face": "(111)", "cells_in_the_ending": 1, "outer_planes_before_relaxing": "K, Se at 1.1 Å, K at 2.2 Å", "on_the_relaxed_bare_face": "each element's outermost atom lies at a depth of 0.0 Å for K and 1.1 Å for Se", "hse06_gap_eV": 2.96, "r2scan_rvv10_gap_without_spin_orbit_coupling_eV": 2.48, "spin_orbit_coupling_included": true, "bare_ionisation_energy_eV": 3.82, "bare_electron_affinity_eV": 0.86}, "film": {"formula": "Cu3Ge", "space_group": "Pmmn", "lattice_lengths_A": [4.158, 5.218, 4.519], "face": "(100)", "cells_in_the_ending": 1, "outer_planes_before_relaxing": "Cu₃Ge, Cu₃Ge at 2.1 Å", "on_the_relaxed_bare_face": "each element's outermost atom lies at a depth of 0.0 Å for Ge and 0.2 Å for Cu", "note": "The lattice lengths are the unstrained crystal's, and the bare levels the strained film's.", "bare_work_function_eV": 4.88}, "fit": "2 cells of Cu₃Ge(100) on 2 of K₂Se(111), with [010] along [10-1], in 50.5 Å² and 78 atoms; the film is strained by +3.5% and +3.5% in the plane and −2.9% along its normal", "values": {"electron_barrier_eV": 1.9, "hole_barrier_eV": 1.06, "work_of_separation_J_per_m2": 0.37, "shortest_distance_across_A": 3.15, "interface_dipole_eV": 2.11}, "standard_errors": {}, "definitions": {"electron_barrier_eV": "The substrate's conduction edge less the Fermi level.", "hole_barrier_eV": "The Fermi level less the substrate's valence edge.", "work_of_separation_J_per_m2": "The energy to part the interface into two relaxed slabs, with the film still strained.", "shortest_distance_across_A": "The shortest distance between an atom of the substrate and one of the film.", "interface_dipole_eV": "How far joining raises the film's levels against the substrate's, from where a common vacuum level puts them."}, "search": ["the learned potential PET-MAD, with D3's dispersion, relaxed 32 placings, and has a work of separation of 0.49 J/m² for this one", "K₂Se ends, before relaxing and in one cell of its face, in K, Se at 1.1 Å, K at 2.2 Å", "Cu₃Ge ends, before relaxing and in one cell of its face, in Cu₃Ge, Cu₃Ge at 2.1 Å"], "other_endings": [], "bonding": "shortest distance across 3.15 Å (Cu–K, the film's atom first); contacts within 1.17 times their covalent radii and 0.7 Å of both atoms' shortest: Cu–K 7.9 per nm² at 3.15–3.47 Å, Ge–K 4.0 per nm² at 3.39 Å", "structure": {"cell_A": [[5.4, 0.0, 0.0], [0.0, 9.352, 0.0], [0.0, 0.0, 46.08]], "symbols": "K Se K K Se K K Se K K Se K K Se K K Se K K Se K K Se K K Se K K Se K Cu Cu Cu Ge Cu Cu Cu Ge Cu Cu Cu Ge Cu Cu Cu Ge Cu Cu Cu Ge Cu Cu Cu Ge Cu Cu Cu Ge Cu Cu Cu Ge Cu Cu Cu Ge Cu Cu Cu Ge Cu Cu Cu Ge Cu Cu Cu Ge", "substrate_atoms": 30, "positions_from_the_learned_potential_A": [[2.7, 1.56, 6.73], [0.0, 3.12, 7.8], [0.01, 0.01, 8.93], [0.0, 3.12, 11.12], [5.4, 0.0, 12.22], [2.7, 1.56, 13.32], [5.4, 0.0, 15.53], [2.7, 1.56, 16.63], [0.0, 3.12, 17.73], [2.7, 1.56, 19.94], [0.0, 3.12, 21.04], [0.0, 9.35, 22.13], [5.39, 3.08, 24.41], [5.39, 9.32, 25.36], [2.66, 1.51, 26.35], [5.4, 6.24, 6.73], [2.7, 7.8, 7.8], [2.71, 4.68, 8.93], [2.7, 7.79, 11.12], [2.7, 4.68, 12.22], [5.4, 6.23, 13.32], [2.7, 4.68, 15.53], [0.0, 6.23, 16.63], [2.7, 7.79, 17.73], [0.0, 6.23, 19.94], [2.7, 7.79, 21.04], [2.7, 4.67, 22.14], [2.7, 7.76, 24.4], [2.69, 4.65, 25.38], [0.02, 6.2, 26.36], [4.04, 5.99, 39.17], [2.66, 3.66, 39.19], [0.04, 3.67, 39.18], [1.35, 5.97, 39.35], [1.35, 2.8, 37.19], [2.64, 5.22, 37.21], [0.04, 5.22, 37.21], [4.05, 2.94, 37.25], [4.04, 6.01, 35.23], [2.72, 3.67, 35.22], [5.39, 3.67, 35.22], [1.34, 5.95, 35.19], [1.4, 2.85, 33.19], [2.7, 5.2, 33.2], [0.01, 5.19, 33.19], [4.05, 2.92, 33.23], [4.06, 6.08, 31.21], [2.81, 3.71, 31.16], [0.01, 3.61, 31.25], [1.4, 5.92, 31.17], [1.4, 2.86, 29.26], [2.76, 5.23, 29.1], [5.4, 5.15, 29.32], [4.14, 2.93, 29.09], [4.04, 1.31, 39.17], [2.66, 8.34, 39.19], [0.04, 8.34, 39.18], [1.35, 1.29, 39.35], [1.35, 7.48, 37.19], [2.64, 0.54, 37.21], [0.04, 0.55, 37.21], [4.05, 7.62, 37.25], [4.04, 1.34, 35.23], [2.72, 8.35, 35.22], [5.39, 8.35, 35.22], [1.34, 1.27, 35.19], [1.3, 7.53, 33.19], [2.68, 0.52, 33.19], [5.39, 0.52, 33.2], [4.05, 7.59, 33.23], [4.05, 1.4, 31.22], [2.69, 8.29, 31.25], [5.29, 8.38, 31.16], [1.29, 1.23, 31.17], [1.31, 7.55, 29.26], [2.7, 0.5, 29.32], [5.34, 0.55, 29.1], [3.95, 7.62, 29.09]], "relaxed_positions_A": [[2.7, 1.56, 6.73], [0.0, 3.12, 7.8], [0.01, 0.01, 8.93], [0.0, 3.12, 11.12], [5.4, 0.0, 12.22], [2.7, 1.56, 13.32], [5.4, 0.0, 15.53], [2.7, 1.56, 16.63], [0.0, 3.12, 17.73], [2.7, 1.56, 19.94], [0.0, 3.12, 21.04], [0.0, 9.35, 22.13], [5.39, 3.11, 24.38], [5.4, 9.35, 25.43], [2.68, 1.53, 26.31], [5.4, 6.24, 6.73], [2.7, 7.8, 7.8], [2.71, 4.68, 8.93], [2.7, 7.79, 11.12], [2.7, 4.68, 12.22], [5.4, 6.23, 13.32], [2.7, 4.68, 15.53], [0.0, 6.23, 16.63], [2.7, 7.79, 17.73], [0.0, 6.23, 19.94], [2.7, 7.79, 21.04], [2.7, 4.68, 22.13], [2.7, 7.78, 24.38], [2.69, 4.67, 25.43], [0.01, 6.21, 26.31], [4.04, 6.0, 39.18], [2.66, 3.67, 39.19], [0.04, 3.68, 39.19], [1.35, 5.98, 39.36], [1.35, 2.81, 37.2], [2.64, 5.23, 37.22], [0.04, 5.23, 37.22], [4.05, 2.95, 37.26], [4.04, 6.03, 35.23], [2.72, 3.68, 35.23], [5.39, 3.68, 35.23], [1.35, 5.96, 35.19], [1.38, 2.86, 33.19], [2.67, 5.19, 33.19], [-0.01, 5.21, 33.19], [4.04, 2.93, 33.23], [4.02, 6.04, 31.19], [2.8, 3.69, 31.13], [-0.01, 3.63, 31.24], [1.38, 5.94, 31.14], [1.36, 2.88, 29.22], [2.72, 5.18, 29.03], [5.39, 5.16, 29.28], [4.12, 2.89, 29.06], [4.04, 1.33, 39.18], [2.66, 8.35, 39.19], [0.04, 8.35, 39.19], [1.35, 1.3, 39.36], [1.35, 7.49, 37.2], [2.64, 0.55, 37.22], [0.04, 0.56, 37.22], [4.05, 7.63, 37.26], [4.04, 1.35, 35.23], [2.72, 8.36, 35.23], [5.39, 8.36, 35.23], [1.35, 1.28, 35.19], [1.32, 7.54, 33.19], [2.7, 0.53, 33.19], [5.42, 0.52, 33.19], [4.06, 7.6, 33.23], [4.08, 1.36, 31.19], [2.71, 8.31, 31.24], [5.3, 8.37, 31.13], [1.31, 1.27, 31.14], [1.34, 7.56, 29.22], [2.71, 0.49, 29.28], [5.38, 0.5, 29.03], [3.97, 7.57, 29.06]], "largest_force_eV_per_A": 0.015}, "run_times": ["structure search with the learned potential PET-MAD and D3 (78 atoms): 146 s on 16 vCPUs (AMD EPYC).", "r²SCAN+rVV10 potentials and edges of a bulk crystal in our DFT code (3 atoms): 5 s on 16 vCPUs (AMD EPYC).", "HSE06 band edges of a bulk crystal in our DFT code (3 atoms): 11 s on 16 vCPUs (AMD EPYC).", "r²SCAN+rVV10 relaxation of a slab in our DFT code, 3 runs (30 to 78 atoms): 22 to 377 s each on 16 vCPUs (AMD EPYC).", "r²SCAN+rVV10 single point of a slab in our DFT code, 3 runs (30 to 78 atoms): 65 to 262 s each on 16 vCPUs (AMD EPYC, Intel Xeon)."]}